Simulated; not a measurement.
{"property": "nucleation of a metal on a surface: a small cluster, flat against heaped", "metal": "Mo", "atoms": 4, "substrate": "bare C54-TiSi₂(001)", "series": ["Mo clusters on bare C54-TiSi₂(001), by the number of atoms", "Clusters of 4 atoms on bare C54-TiSi₂(001), by the metal", "Clusters of 4 Mo atoms, by the substrate"], "slab": "The slab was cut from the bulk crystal, with 4 atomic layers. The lowest 2 are held at the bulk's places. Its cell has 96 atoms. This four-layer slab takes a slight (2×1) distortion, which is calculated and not a measured one. This clean face is only metastable. ", "method": "Plane-wave PAW DFT, with a dipole correction, a 3×3 k-mesh and 0.15 eV of Gaussian smearing, from which the energies are extrapolated to none. r²SCAN+rVV10 (cutoff 450 eV) chose the structures. RPBE (420 eV) and PBEsol (420 eV) relaxed those again wherever they give a value, with no wider search. All are on r²SCAN+rVV10's lattice. In the DFT code each final energy had a search for lower electronic states with collinear spins, which doesn't try every magnetic order. There is no spin–orbit, zero-point or thermal term, and no vibrations were calculated. The free atom is in each method's lowest state, which needn't be the real atom's.", "search": "The learned potentials PET-MAD-S v1.6.0 and PET-OMat-S v1.0.0 (with D3) and a third one relaxed 466 random, grown and altered starts, and any that split or came within 4.3 Å of its periodic image was dropped. r²SCAN+rVV10 at 450 eV on a 2×2 k-mesh shifted off Γ began to relax 17 of their low structures, and went on with 7, of which 4 had the full settings. A potential also chose some of the relaxations' steps, but every structure here ends on DFT's own forces (at most 0.06 eV/Å, or 0.08 in the other relaxed methods).", "definitions": "A cluster is heaped if an atom sits on top of others, or stands over 1.2 Å above one and clearly further from the slab, so an upright one counts. Any other is called flat, and can be tilted, puckered or even three-dimensional. Either may be a saddle. One under which a bond of the slab has parted counts apart, as reacted. Reactions, alloying and defects weren't searched for. But for their difference, the energies are of the lower of flat and heaped, and a positive binding is a gain.", "known_errors": "This method missed our own marks against measurements. In r²SCAN+rVV10, dimers' binding on metals had a median error of 47% (0.09 eV; always guessing the measured median gives 34%), too strong in 6 of 14, with the right sign in 10 of 11 changes over 0.1 eV. Lone atoms' binding, nearly all on metals, had a median error of 26% (0.53 eV; always guessing the measured median gives 15%), too strong in 21 of 26, with the right sign in 48 of 62 changes over 0.1 eV. Whether the flat cluster of six is the lower gave the observed wetting in 50 of 59 pairs, and wrongly said 'wets' in 9 and 'does not wet' in 0, while guessing that metals alone are wetted gets 50. No nitride, silica or passivated face was among these. A search of twice the effort from another seed, on 25 random pairs of this sort, ended over 0.1 eV lower for 8 of 129 structures and as much higher for 1 (by at most 1.2 eV, or 11% of that one's binding against free atoms). It found 6 forms that the first hadn't, and missed 3. With a denser mesh (and a metal one layer thicker) or a wider sheet, the binding per atom of 12 clusters of four against free atoms moved by at most 0.09 eV (2%). Heaped less flat moved by at most 0.11 eV (10% of its mean size), but for one case whose new search missed the lowest heap, by 2.0 eV.", "doubts": ["Some of these results are doubtful; see the notes after them."], "energies_eV": {"heaped less flat, for the whole cluster (positive if flat is lower)": {"r²SCAN+rVV10": 2.31, "RPBE": 1.95, "PBEsol": 2.24}, "binding per atom, against lone adatoms": {"r²SCAN+rVV10": 0.86, "RPBE": 0.78, "PBEsol": 0.88}, "binding of the last atom, against a lone adatom": {"r²SCAN+rVV10": 1.79, "RPBE": 1.54, "PBEsol": 1.76}, "energy per atom over the bulk metal": {"r²SCAN+rVV10": 1.26, "RPBE": 1.06, "PBEsol": 1.21}, "binding per atom, against free atoms": {"r²SCAN+rVV10": 4.73, "RPBE": 4.59, "PBEsol": 5.91}, "binding against two clusters, of 2 and 2 atoms": {"r²SCAN+rVV10": 1.88, "RPBE": 1.72, "PBEsol": 1.84}}, "agreement_on_the_sign": {"heaped less flat, for the whole cluster (positive if flat is lower)": "all 3 methods agree", "binding per atom, against lone adatoms": "all 3 methods agree"}, "reacted_over_the_lowest_intact_in_r²SCAN+rVV10_eV": -1.34, "structures_in_r²SCAN+rVV10": {"surface_cell_ang": [[12.55, 0.0], [-1.76, 12.49]], "flat": {"shape": "planar", "raised_atoms": 0, "distances_between_neighbours_ang": [2.39, 2.39, 2.83, 2.83], "each_atom's_nearest_in_the_slab_ang": ["Si 2.40, Si 2.54, Ti 2.60", "Si 2.40, Si 2.53, Ti 2.60", "Si 2.39, Si 2.50, Ti 2.60", "Si 2.39, Si 2.50, Ti 2.61"], "heights_over_the_clean_slab's_highest_atom_but_H_ang": [1.81, 1.8, 1.76, 1.76], "largest_move_of_a_slab_atom_but_H_ang": 0.31, "bader_charge_e": -0.77, "atoms'_Hirshfeld_moments_muB": [0.5, 0.5, 0.2, 0.2], "moment_of_the_cell_muB": 1.6, "work_function_eV": 3.84, "binding_within_the_cluster_lifted_off_and_frozen_eV": 6.23, "binding_of_that_frozen_cluster_to_the_slab_eV": 12.69, "distance_to_its_periodic_image_ang": 9.5, "atoms_from_its_middle_ang": ["Mo -1.57 0.93 0.02", "Mo 1.57 -0.93 0.02", "Mo 0.67 1.76 -0.02", "Mo -0.67 -1.76 -0.02"], "nearest_slab_atoms_ang": ["Si 0.44 -1.24 -2.07", "Si -0.45 1.25 -2.07", "Si -1.43 -3.42 -1.72", "Si 1.43 3.43 -1.72", "Si 3.24 -1.90 -1.62", "Si -3.24 1.90 -1.62", "Ti -2.19 -0.74 -1.87", "Ti 2.19 0.74 -1.87", "Ti 1.28 -3.80 -1.76", "Ti -1.28 3.81 -1.76"]}, "heaped": {"shape": "three-dimensional", "raised_atoms": 1, "distances_between_neighbours_ang": [2.11, 2.51, 2.53, 2.68, 2.73, 2.91], "each_atom's_nearest_in_the_slab_ang": ["Si 2.66, Si 2.67, Ti 2.78", "Si 2.39, Si 2.49, Ti 2.55", "Si 2.39, Si 2.51, Ti 2.52", "Si 4.00"], "heights_over_the_clean_slab's_highest_atom_but_H_ang": [2.12, 1.79, 1.79, 3.67], "largest_move_of_a_slab_atom_but_H_ang": 0.35, "bader_charge_e": -0.16, "atoms'_Hirshfeld_moments_muB": [-0.2, 0.3, 0.3, 0.1], "moment_of_the_cell_muB": 0.5, "work_function_eV": 3.7, "binding_within_the_cluster_lifted_off_and_frozen_eV": 6.33, "binding_of_that_frozen_cluster_to_the_slab_eV": 10.28, "distance_to_its_periodic_image_ang": 9.8, "atoms_from_its_middle_ang": ["Mo 1.40 0.48 -0.23", "Mo -0.21 -1.63 -0.55", "Mo -1.23 1.10 -0.55", "Mo 0.04 0.05 1.33"], "nearest_slab_atoms_ang": ["Si 0.24 1.59 -2.36", "Si 1.23 -1.09 -2.37", "Si -0.94 -3.29 -2.25", "Si -2.84 2.20 -2.14", "Ti -1.65 -0.59 -2.38", "Ti 2.93 0.97 -2.49"]}, "reacted": {"shape": "planar", "distances_between_neighbours_ang": [2.37, 2.44, 2.63, 2.92], "each_atom's_nearest_in_the_slab_ang": ["Si 2.48, Si 2.51, Ti 2.73", "Si 2.38, Si 2.41", "Si 2.47, Si 2.48, Si 2.50, Ti 2.54, Si 2.59, Si 2.62", "Si 2.42, Si 2.50, Ti 2.73"], "heights_over_the_clean_slab's_highest_atom_but_H_ang": [1.23, 1.73, -0.18, 1.8], "slab_bonds_parted": {"Si–Si": 5, "Si–Ti": 3}, "largest_move_of_a_slab_atom_but_H_ang": 1.63, "bader_charge_e": -0.82, "atoms'_Hirshfeld_moments_muB": [0.3, 0.2, 0.0, 0.5], "moment_of_the_cell_muB": 1.1, "work_function_eV": 3.96, "distance_to_its_periodic_image_ang": 8.5, "atoms_from_its_middle_ang": ["Mo -0.61 0.70 0.09", "Mo -0.82 -2.17 0.58", "Mo 0.16 2.53 -1.33", "Mo 1.27 -1.05 0.66"], "nearest_slab_atoms_ang": ["Si -1.83 -3.33 -1.24", "Si 0.04 -1.16 -1.43", "Si 0.81 4.63 -0.21", "Si 1.53 2.27 -3.37", "Si 2.95 -1.73 -1.06", "Si -1.25 2.98 -3.35", "Si -2.33 1.81 -1.37", "Ti 2.03 0.81 -1.19", "Si 2.65 3.36 -1.30", "Ti -1.78 4.35 -1.08", "Ti -2.59 -0.72 -1.14", "Ti 0.93 -3.53 -1.13", "Ti -0.39 0.35 -3.31", "Ti 0.59 4.94 -3.18"]}}, "lone_adatom": {"binding_against_the_free_atom_eV": {"r²SCAN+rVV10": 3.87, "RPBE": 3.81, "PBEsol": 5.03}, "in_r²SCAN+rVV10": {"each_atom's_nearest_in_the_slab_ang": ["Si 2.30, Si 2.31, Ti 2.60"], "heights_over_the_clean_slab's_highest_atom_but_H_ang": [1.63], "largest_move_of_a_slab_atom_but_H_ang": 0.29, "bader_charge_e": -0.58, "atoms'_Hirshfeld_moments_muB": [0.4], "moment_of_the_cell_muB": 0.6, "work_function_eV": 3.62}}, "free_atom's_unpaired_electrons": {"r²SCAN+rVV10": 6.0, "RPBE": 6.0, "PBEsol": 6.0}, "bulk_metal_cohesive_energy_eV": {"r²SCAN+rVV10": 5.99, "RPBE": 5.65, "PBEsol": 7.12}, "clean_slab_in_r²SCAN+rVV10": {"work_function_eV": 3.84}, "other_runs": "Those of the lone adatom, the clean slab and the other references are in this pair's record of two atoms, and each smaller cluster's in its own.", "notes_on_the_results": {"doubts": ["With 1, 2, 3 and 4 Mo a reacted structure lies lower in r²SCAN+rVV10, so the intact ones that the energies use are only metastable."]}, "run_times": ["relaxations with a learned potential, and not DFT, 5 runs (100 atoms): 1 to 26 s each on one shared H100.", "search for a cluster's structures on the learned potential PET-MAD-S v1.6.0 (100 atoms): 541 s on 8 vCPUs (Intel Xeon).", "search for a cluster's structures on the learned potential PET-OMat-S v1.0.0 (100 atoms): 561 s on 8 vCPUs (AMD EPYC).", "r²SCAN+rVV10 points of a first look at a cluster, in the DFT code, 8 runs (100 atoms): 140 to 553 s each on 16 vCPUs (AMD EPYC, Intel Xeon).", "r²SCAN+rVV10 points of a first look at a cluster (first steps chosen on PET-OMat-S v1.0.0, corrected to them), in the DFT code, 5 runs (100 atoms): 241 to 638 s each on 16 vCPUs (AMD EPYC, Intel Xeon).", "r²SCAN+rVV10 points of a first look at a cluster (first steps chosen on PET-MAD-S v1.6.0, corrected to them), in the DFT code, 4 runs (100 atoms): 148 to 842 s each on 16 vCPUs (AMD EPYC, Intel Xeon).", "r²SCAN+rVV10 points that relax a cluster (first steps chosen on PET-OMat-S v1.0.0, corrected to them), in the DFT code (100 atoms): 185 s on 8 vCPUs (AMD EPYC).", "r²SCAN+rVV10 points that relax a cluster (first steps chosen on PET-MAD-S v1.6.0, corrected to them), in the DFT code (100 atoms): 279 s on 16 vCPUs (AMD EPYC).", "r²SCAN+rVV10 points that relax a cluster (first steps chosen on PET-OMat-S v1.0.0, corrected to them), in the DFT code, 2 runs (100 atoms): 134 to 382 s each on 16 vCPUs (AMD EPYC, Intel Xeon).", "r²SCAN+rVV10 points that relax a cluster, in the DFT code (100 atoms): 131 s on 8 vCPUs (AMD EPYC).", "r²SCAN+rVV10 points that relax a cluster, with the search for lower states (first steps chosen on PET-MAD-S v1.6.0, corrected to them), in the DFT code (100 atoms): 626 s on 32 vCPUs (AMD EPYC).", "r²SCAN+rVV10 points that relax a cluster, with the search for lower states, in the DFT code, 2 runs (100 atoms): 709 to 2,052 s each on 32 vCPUs (AMD EPYC).", "r²SCAN+rVV10 points that relax a cluster, with the search for lower states (first steps chosen on PET-OMat-S v1.0.0, corrected to them), in the DFT code (100 atoms): 1,253 s on 32 vCPUs (AMD EPYC).", "RPBE points that relax a cluster, with the search for lower states (first steps chosen on PET-MAD-S v1.6.0, corrected to them), in the DFT code (100 atoms): 303 s on 32 vCPUs (AMD EPYC).", "PBEsol points that relax a cluster, with the search for lower states (first steps chosen on PET-MAD-S v1.6.0, corrected to them), in the DFT code (100 atoms): 277 s on 32 vCPUs (AMD EPYC).", "r²SCAN+rVV10 single points of a cluster lifted off its slab, with the search for lower states, in the DFT code, 2 runs (4 atoms): 142 to 220 s each on 8 vCPUs (AMD EPYC, Intel Xeon).", "RPBE points that relax a cluster, with the search for lower states, in the DFT code (100 atoms): 531 s on 32 vCPUs (Intel Xeon).", "PBEsol points that relax a cluster, with the search for lower states, in the DFT code (100 atoms): 357 s on 32 vCPUs (AMD EPYC)."]}